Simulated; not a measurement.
{"formula": "Mg4MnSe5", "space_group": "Cm", "property": "altermagnetism and spin splitting", "method": {"name": "r²SCAN+rVV10", "program": "dft", "known_error": "Its classing of a given order agreed with a second analysis for all 137 antiferromagnets in our tests, so it is as sure as the calculated order and structure."}, "notes": ["The remaining notes are on the crystal's structure and ground state.", "Without a U, the gap in r²SCAN+rVV10 of a compound with moments on an open d shell can be several times too narrow.", "r²SCAN+rVV10 can choose the wrong magnetic order, or give one to a crystal that really has none."], "structure": {"cell": {"a": 13.866, "b": 4.176, "c": 10.239, "beta": 119.54}, "sites": [["Mg", "2a", 0, 0, 0], ["Mg", "2a", 0.2008, 0, 0.8012], ["Mg", "2a", 0.399, 0, 0.597], ["Mg", "2a", 0.598, 0, 0.3986], ["Mn", "2a", 0.7988, 0, 0.1988], ["Se", "2a", 0.2016, 0, 0.0529], ["Se", "2a", 0.4003, 0, 0.8486], ["Se", "2a", 0.6, 0, 0.6503], ["Se", "2a", 0.798, 0, 0.446], ["Se", "2a", 0.9969, 0, 0.2483]], "relaxed_in": "r²SCAN+rVV10", "starting_structure": "a guess, made by putting other elements into another crystal's structure, and relaxing or resizing it with learned potentials"}, "values": {"is_altermagnet": false, "largest_spin_moment_within_a_sphere_μB": 4.29}, "ground_state": {"method": "r²SCAN+rVV10", "program": "dft", "energy_above_hull_meV_per_atom": 29, "magnetic_order": "antiferromagnetic"}, "notes_on_the_results": {"notes": ["In the calculated order, spins are opposed in all of the Mn–Mn pairs at 4.18 Å. The real crystal's pattern can be another.", "It isn't an altermagnet, since a translation takes one spin's atoms to the other's, which makes the two spins' bands the same at every k-point. None of the orders that were searched is one."]}}